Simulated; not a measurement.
{"material": "Fd-3m Si(110) on I-42d CuAlSe₂(110)", "family": "junctions of semiconductors and insulators", "design": {"substrate": "CuAlSe2", "film": "Si", "fit": 1}, "method": "One abrupt interface between two stoichiometric slabs in vacuum, at 0 K, with the film strained to the substrate. Indices are on the axes of each space group's standard setting. Each crystal was relaxed beforehand in r²SCAN+rVV10 in VASP. The learned potential PET-MAD ranked its faces and endings, and with D3 chose the arrangement, and but for magnetic metals and some other magnets set the film's thinning and inner displacements and each slab's far face, which DFT holds as they are. r²SCAN+rVV10 in our DFT code (PAW, 480 eV, dipole correction) relaxed up to 6 Å on each side of the interface, and the same atoms of each slab alone, for up to three pairs of endings. The values are those of the pair with the highest work of separation less the cost of its two cuts, which is the potential's less what the bare slabs gain in DFT. Band edges are those of the unstrained bulk crystals in HSE06, plus any spin–orbit shift from r²SCAN in VASP, lined up by the atoms' potentials in each slab's middle, and followed to the interface along any field there.", "check_against_measurements": {"summary": "The valence offsets were compared with published measurements on 103 pairs, whatever face was measured, and the conduction offsets on 40, many of them derived from measured gaps. They were 0.91 and 0.93 eV off (root mean square). Half of the valence offsets were within 0.38 eV, but 19 missed by over 1 eV, and the worst by 3.9 eV. Sorted afterwards, those with a face that is said to be made neutral by a partly filled plane, or with a warning of a field, did no better than predicting no change, and those with a gap of over 6 eV were about 1.2 eV off. The work and the dipole are unchecked. About a fifth of the library was added after this comparison: most of its magnets, ordered alloys and semimetals, every crystal of over 24 atoms, and those with Pr, Nd or a noble gas.", "properties": {"valence offset": {"bar": "missed, with a mean error in a change of 0.92 eV, against a bar of 0.35 and 1.76 for predicting no change", "least_change_taken_as_resolved": "0.95 eV"}, "conduction offset": {"bar": "missed, with a mean error in a change of 0.70 eV, against a bar of 0.35 and 1.42 for predicting no change", "least_change_taken_as_resolved": "0.95 eV"}}}, "known_limit": "Our DFT code often warns that a k-mesh, which is shifted off Γ, lacks the crystal's symmetry. For 107 bulk crystals with that warning, the HSE06 gaps were within 0.1 eV of VASP's. Its effect on the slabs is untested.", "warnings": ["Nothing tests how far the two crystals would react in time, or whether this interface could be grown. Other faces, endings or oxygen contents can give very different values."], "caution": "Some of these results are doubtful; see the notes after them.", "substrate": {"formula": "CuAlSe2", "space_group": "I-42d", "lattice_lengths_A": [5.575, 5.575, 11.013], "face": "(110)", "cells_in_the_ending": 1, "outer_planes_before_relaxing": "CuAlSe₂, CuAlSe₂ at 2.0 Å", "on_the_relaxed_bare_face": "each element's outermost atom lies at a depth of 0.0 Å for Se, 1.0 Å for Cu and 1.1 Å for Al", "hse06_gap_eV": 2.31, "r2scan_rvv10_gap_without_spin_orbit_coupling_eV": 1.52, "spin_orbit_coupling_included": true, "bare_ionisation_energy_eV": 6.0, "bare_electron_affinity_eV": 3.69}, "film": {"formula": "Si", "space_group": "Fd-3m", "lattice_lengths_A": [5.431, 5.431, 5.431], "face": "(110)", "cells_in_the_ending": 1, "outer_planes_before_relaxing": "Si₂, Si₂ at 1.9 Å", "note": "The lattice lengths are the unstrained crystal's, and the bare levels the strained film's.", "hse06_gap_eV": 1.12, "r2scan_rvv10_gap_without_spin_orbit_coupling_eV": 0.72, "spin_orbit_coupling_included": false, "bare_ionisation_energy_eV": 5.65, "bare_electron_affinity_eV": 4.53}, "fit": "2 cells of Si(110) on 1 of CuAlSe₂(110), with [1-12] along [1-11], in 43.4 Å² and 100 atoms; the film is strained by +2.7% and +1.4% in the plane and −0.8% along its normal", "values": {"valence_offset_eV": 0.67, "conduction_offset_eV": -0.52, "work_of_separation_J_per_m2": 1.9, "shortest_distance_across_A": 2.24, "interface_dipole_eV": 0.32, "alignment": "straddling (type I), with the lower conduction edge in Si and the higher valence edge in Si"}, "standard_errors": {}, "definitions": {"valence_offset_eV": "The film's valence edge less the substrate's.", "conduction_offset_eV": "The film's conduction edge less the substrate's.", "work_of_separation_J_per_m2": "The energy to part the interface into two relaxed slabs, with the film still strained.", "shortest_distance_across_A": "The shortest distance between an atom of the substrate and one of the film.", "interface_dipole_eV": "How far joining raises the film's levels against the substrate's, from where a common vacuum level puts them."}, "search": ["the learned potential PET-MAD, with D3's dispersion, relaxed 32 placings, and has a work of separation of 1.89 J/m² for this one", "CuAlSe₂ ends, before relaxing and in one cell of its face, in CuAlSe₂, CuAlSe₂ at 2.0 Å", "Si ends, before relaxing and in one cell of its face, in Si₂, Si₂ at 1.9 Å", "the far face of Si, away from the interface, is capped with hydrogen, which the count of atoms includes"], "other_endings": [], "bonding": "shortest distance across 2.24 Å (Si–Cu, the film's atom first); contacts within 1.17 times their covalent radii and 0.7 Å of both atoms' shortest: Si–Cu 2.3 per nm² at 2.24 Å, Si–Se 4.6 per nm² at 2.39–2.45 Å, Si–Al 2.3 per nm² at 2.44 Å", "structure": {"cell_A": [[6.772, 0.0, 0.0], [-2.182, 6.411, 0.0], [0.0, 0.0, 60.48]], "symbols": "Se Cu Al Se Se Cu Al Se Se Cu Al Se Se Cu Al Se Se Cu Al Se Se Cu Al Se Se Cu Al Se Se Cu Al Se Se Cu Al Se Se Cu Al Se Se Cu Al Se Se Cu Al Se Si Si Si Si Si Si Si Si Si Si Si Si Si Si Si Si Si Si Si Si Si Si Si Si H H Si Si Si Si Si Si Si Si Si Si Si Si Si Si Si Si Si Si Si Si Si Si Si Si H H", "substrate_atoms": 48, "positions_from_the_learned_potential_A": [[3.43, 2.43, 7.17], [5.29, 3.4, 8.18], [3.07, 0.43, 8.21], [-1.09, 5.7, 7.57], [2.34, 5.48, 9.51], [2.54, 2.91, 9.32], [4.54, 6.4, 9.52], [0.11, 2.39, 9.58], [-1.07, 5.61, 11.5], [1.21, 6.39, 11.43], [-1.06, 3.22, 11.49], [3.46, 2.4, 11.51], [0.03, 2.41, 13.46], [6.77, 0.0, 13.46], [2.3, 3.21, 13.46], [2.32, 5.6, 13.47], [3.41, 2.4, 15.43], [5.68, 3.21, 15.44], [3.39, 0.0, 15.44], [-1.06, 5.62, 15.44], [2.33, 5.62, 17.4], [2.3, 3.21, 17.41], [6.77, 0.0, 17.41], [0.02, 2.4, 17.41], [-1.07, 5.6, 19.37], [3.39, 0.0, 19.38], [5.68, 3.21, 19.38], [3.42, 2.41, 19.39], [0.03, 2.41, 21.34], [6.77, 0.0, 21.35], [2.3, 3.21, 21.35], [2.32, 5.6, 21.36], [3.41, 2.4, 23.31], [5.68, 3.21, 23.32], [3.39, 0.0, 23.32], [-1.06, 5.62, 23.33], [2.32, 5.62, 25.29], [2.27, 3.21, 25.26], [4.58, 6.41, 25.27], [0.01, 2.39, 25.33], [-1.07, 5.6, 27.22], [1.21, 6.4, 27.29], [5.63, 3.21, 27.25], [3.39, 2.4, 27.24], [0.06, 2.32, 29.21], [-2.1, 6.22, 29.35], [2.42, 3.15, 29.31], [2.34, 5.57, 29.22], [2.49, 3.01, 52.06], [0.27, 2.17, 52.07], [1.41, 6.21, 50.2], [3.65, 2.18, 50.2], [2.5, 3.0, 48.3], [0.26, 2.18, 48.3], [1.41, 6.2, 46.41], [3.64, 2.18, 46.41], [2.5, 2.99, 44.5], [0.26, 2.18, 44.5], [1.41, 6.2, 42.6], [3.64, 2.18, 42.6], [2.5, 2.99, 40.69], [0.26, 2.18, 40.69], [1.41, 6.2, 38.79], [3.64, 2.18, 38.79], [2.5, 2.99, 36.88], [0.26, 2.18, 36.88], [1.41, 6.2, 34.98], [3.65, 2.18, 34.99], [2.5, 3.0, 33.11], [0.27, 2.16, 33.07], [1.32, 6.22, 31.26], [3.62, 2.2, 31.2], [3.17, 2.53, 53.31], [-0.4, 2.66, 53.31], [-1.99, 6.22, 52.06], [2.57, 5.38, 52.07], [-0.89, 3.0, 50.2], [-0.83, 5.39, 50.2], [-1.97, 6.2, 48.3], [2.55, 5.39, 48.3], [-0.88, 2.99, 46.41], [-0.84, 5.38, 46.41], [-1.97, 6.2, 44.5], [2.55, 5.38, 44.5], [-0.88, 2.99, 42.6], [-0.84, 5.38, 42.6], [-1.97, 6.2, 40.69], [2.55, 5.38, 40.69], [-0.88, 2.99, 38.79], [-0.84, 5.38, 38.79], [-1.97, 6.2, 36.88], [2.55, 5.38, 36.88], [-0.88, 3.0, 34.97], [-0.83, 5.39, 34.99], [-1.95, 6.18, 33.08], [2.57, 5.39, 33.08], [-0.95, 3.11, 31.28], [-0.92, 5.47, 31.1], [-1.31, 5.74, 53.31], [1.89, 5.86, 53.31]], "relaxed_positions_A": [[3.43, 2.43, 7.17], [5.29, 3.4, 8.18], [3.07, 0.43, 8.21], [-1.09, 5.7, 7.57], [2.34, 5.48, 9.51], [2.54, 2.91, 9.32], [4.54, 6.4, 9.52], [0.11, 2.39, 9.58], [-1.07, 5.61, 11.5], [1.21, 6.39, 11.43], [-1.06, 3.22, 11.49], [3.46, 2.4, 11.51], [0.03, 2.41, 13.46], [6.77, 0.0, 13.46], [2.3, 3.21, 13.46], [2.32, 5.6, 13.47], [3.41, 2.4, 15.43], [5.68, 3.21, 15.44], [3.39, 0.0, 15.44], [-1.06, 5.62, 15.44], [2.33, 5.62, 17.4], [2.3, 3.21, 17.41], [6.77, 0.0, 17.41], [0.02, 2.4, 17.41], [-1.07, 5.6, 19.37], [3.39, 0.0, 19.38], [5.68, 3.21, 19.38], [3.42, 2.41, 19.39], [0.03, 2.41, 21.34], [6.77, 0.0, 21.35], [2.3, 3.21, 21.35], [2.32, 5.6, 21.36], [3.41, 2.4, 23.31], [5.68, 3.21, 23.32], [3.39, 0.0, 23.32], [-1.06, 5.62, 23.33], [2.31, 5.61, 25.29], [2.28, 3.21, 25.27], [4.58, 6.4, 25.28], [0.02, 2.39, 25.32], [-1.07, 5.6, 27.23], [1.21, 6.39, 27.29], [5.64, 3.21, 27.27], [3.39, 2.4, 27.24], [0.07, 2.31, 29.22], [-2.09, 6.23, 29.34], [2.42, 3.16, 29.32], [2.35, 5.57, 29.23], [2.49, 3.02, 52.09], [0.27, 2.18, 52.09], [1.41, 6.22, 50.22], [3.65, 2.19, 50.22], [2.5, 3.01, 48.33], [0.26, 2.19, 48.33], [1.41, 6.21, 46.43], [3.64, 2.19, 46.43], [2.5, 3.0, 44.53], [0.26, 2.19, 44.53], [1.41, 6.21, 42.62], [3.64, 2.19, 42.62], [2.5, 3.0, 40.72], [0.26, 2.19, 40.72], [1.41, 6.21, 38.81], [3.64, 2.19, 38.81], [2.5, 3.0, 36.91], [0.26, 2.19, 36.91], [1.41, 6.2, 35.0], [3.64, 2.18, 35.01], [2.5, 3.01, 33.12], [0.27, 2.16, 33.08], [1.31, 6.22, 31.28], [3.62, 2.19, 31.21], [3.17, 2.54, 53.33], [-0.4, 2.67, 53.33], [-1.99, 6.23, 52.09], [2.57, 5.39, 52.09], [-0.89, 3.01, 50.22], [-0.83, 5.4, 50.22], [-1.97, 6.21, 48.33], [2.55, 5.4, 48.33], [-0.88, 3.0, 46.43], [-0.84, 5.39, 46.43], [-1.97, 6.21, 44.53], [2.55, 5.39, 44.53], [-0.88, 3.0, 42.62], [-0.84, 5.39, 42.62], [-1.97, 6.21, 40.72], [2.55, 5.39, 40.72], [-0.88, 3.0, 38.81], [-0.84, 5.39, 38.81], [-1.97, 6.21, 36.91], [2.55, 5.39, 36.91], [-0.88, 3.0, 34.99], [-0.84, 5.4, 35.01], [-1.95, 6.19, 33.1], [2.57, 5.4, 33.09], [-0.95, 3.12, 31.29], [-0.92, 5.48, 31.11], [-1.31, 5.75, 53.33], [1.89, 5.87, 53.33]], "largest_force_eV_per_A": 0.018}, "notes_on_the_results": {"warnings": ["Alone, the slab of Si has states deep in its gap, as a face that isn't fully reconstructed does. Its bare levels, the dipole and the work may therefore be far from a real surface's, and so may the line-up where the crystals hardly bond."]}, "run_times": ["structure search with the learned potential PET-MAD and D3 (100 atoms): 166 s on 16 vCPUs (AMD EPYC).", "r²SCAN+rVV10 potentials and edges of a bulk crystal in our DFT code, 2 runs (2 to 8 atoms): 5 to 7 s each on 16 vCPUs (AMD EPYC, Intel Xeon).", "HSE06 band edges of a bulk crystal in our DFT code, 2 runs (2 to 8 atoms): 6 to 10 s each on 16 vCPUs (AMD EPYC, Intel Xeon).", "r²SCAN+rVV10 relaxation of a slab in our DFT code, 3 runs (48 to 100 atoms): 59 to 622 s each on 16 vCPUs (AMD EPYC, Intel Xeon).", "r²SCAN+rVV10 single point of a slab in our DFT code, 3 runs (48 to 100 atoms): 18 to 111 s each on 16 vCPUs (AMD EPYC)."]}